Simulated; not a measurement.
{"formula": "NaSbPo2", "space_group": "C2/c", "property": "orbital make-up of the electronic states", "method": {"name": "r²SCAN+rVV10, with Löwdin's projections of the states", "program": "our DFT code", "known_error": "In our tests on 61 crystals, our DFT code and VASP agreed within 0.05 eV on a centre and 1 point on a share nine times in ten, but another choice of orbitals often changes a share by 10 to 60% of itself, and typically moves a centre by 0.1 eV, or by 0.3 for an early metal's d and 0.7 for a metal's p."}, "notes": ["Our DFT code projects the states on free atoms' orbitals, made orthogonal by Löwdin's method, and our own script averages over energy, so counts and shares are approximate.", "A shell's centre is the mean energy of the middle 80% of its filled states, over all its element's atoms, and its marks are the means around their 10% and 90% points. Its count includes its share of the bonds, so a formally empty shell has one too.", "Energies are from the Fermi level, and states are counted down to −17 eV. A shell may have gaps between its marks, so its centre is a mean and needn't be a level. Weight in a distant band can pull a mark far out, and the centre too.", "Densities of states are of both spins, and are converged to about 5%, except beside narrow peaks and in dips. Those at the Fermi level are averaged over about 0.1 eV, so beside a steep edge they take in its tail.", "The rest of the states lies in shells that aren't named, such as most elements' outer s, or in no orbital, as between the atoms. Most metals' empty p shells aren't projected on, so their neighbours' counts and shares take in part of that weight.", "These states are calculated without spin–orbit coupling, which would split Po 6p and Sb 5p.", "The remaining notes are on the crystal's structure and ground state.", "Nearly all the compounds of Po from which the hull is built are copies of like elements' compounds, so a missing competing phase is likelier than usual."], "caution": "The crystal's structure or ground state is in some doubt; see the notes after the results.", "values": {"filled_shells": {"Sb 5s": {"electrons_per_atom": 1.9, "centre_eV": -8.85, "lower_mark_eV": -11.6, "upper_mark_eV": -3.6}, "Sb 5p": {"electrons_per_atom": 2.9, "centre_eV": -3.13, "lower_mark_eV": -7.5, "upper_mark_eV": -1.4}, "Po 6p": {"electrons_per_atom": 4.5, "centre_eV": -1.97, "lower_mark_eV": -4.5, "upper_mark_eV": -0.6}}, "states_at_the_fermi_level_per_eV_per_atom": 0.015, "mean_states_per_eV_per_atom_in_ranges_from_the_fermi_level": {"−1.5 to 0 eV": 0.75, "−0.3 to 0 eV": 0.15, "0 to 0.3 eV": 0.041, "0 to 1.5 eV": 0.22}, "shares_at_the_fermi_level_percent": {"Po 6p": 62, "Sb 5p": 22, "Sb 5s": 12, "the rest": 4}, "states_at_the_fermi_level_per_eV_per_atom_of_its_element": {"Sb 5s": 0.007, "Sb 5p": 0.013, "Po 6p": 0.019}}, "structure": {"cell": {"a": 8.842, "b": 9.338, "c": 7.907, "beta": 123.39}, "sites": [["Na", "4e", 0, 0.1508, 0.25], ["Sb", "4e", 0, 0.5948, 0.25], ["Po", "8f", 0.2485, 0.3956, 0.2338]], "relaxed_in": "r²SCAN+rVV10", "starting_structure": "a guess, made by putting other elements into another crystal's structure, with its cell estimated from like compounds, by learned potentials and a fit to DFT's volumes"}, "ground_state": {"method": "r²SCAN+rVV10", "program": "our DFT code", "energy_above_hull_meV_per_atom": 7, "magnetic_order": "none"}, "notes_on_the_results": {"notes": ["Within 1.5 eV of the Fermi level the density of states, per eV and atom and averaged over about 0.1 eV, is highest (1.00) at −1.15 eV. Within 1.5 eV of the Fermi level it is lowest (0.014) at +0.05 eV.", "The remaining notes are on the crystal's structure and ground state.", "The ground state's bands, in r²SCAN+rVV10, touch or overlap only slightly, and that functional can close a real gap.", "Spin–orbit coupling takes the ground state's density of states at the Fermi level from 0.02 to 0.04 per eV per atom."]}, "run_times": {"this_property": ["Our DFT code, r²SCAN+rVV10 single point with density of states (8 atoms, 5×5×5 k-mesh, 1,440-point k-mesh for the density of states): 54 s on 16 vCPUs (Intel Xeon)."]}}